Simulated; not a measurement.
{"formula": "RbNaV2O6", "space_group": "C2/c", "property": "orbital make-up of the electronic states", "method": {"name": "r²SCAN, with Löwdin's projections of the states", "program": "our DFT code", "known_error": "In our tests on 61 crystals, our DFT code and VASP agreed within 0.05 eV on a centre and 1 point on a share nine times in ten, but another choice of orbitals often changes a share by 10 to 60% of itself, and typically moves a centre by 0.1 eV, or by 0.3 for an early metal's d and 0.7 for a metal's p."}, "notes": ["Our DFT code projects the states on free atoms' orbitals, made orthogonal by Löwdin's method, and our own script averages over energy, so counts and shares are approximate.", "A shell's centre is the mean energy of the middle 80% of its filled states, over all its element's atoms, and its marks are the means around their 10% and 90% points. Its count includes its share of the bonds, so a formally empty shell has one too.", "What a shell has below the lowest energy that is counted, as in the 2s bands of N, O and F, is left out, so its count can be short.", "Energies are from the valence-band top, and states are counted down to −12 eV, or −17 for Rb 4p. A shell may have gaps between its marks, so its centre is a mean and needn't be a level. Weight in a distant band can pull a mark far out, and the centre too.", "The shares of the highest filled and the lowest empty state are means over any states that are degenerate with them. Those within 0.3 eV can differ, since a flatter band nearby can outweigh that state.", "The rest of the states lies in shells that aren't named, such as most elements' outer s, or in no orbital, as between the atoms. Most metals' empty p shells aren't projected on, so their neighbours' counts and shares take in part of that weight.", "These states are calculated without spin–orbit coupling, which would split Rb 4p.", "The remaining notes are on the crystal's structure and ground state.", "In a chromate or an alkali metal's vanadate, the gap in r²SCAN can be too wide, as four were by 15 to 23% in our tests."], "structure": {"cell": {"a": 10.62, "b": 10.361, "c": 5.821, "beta": 103.24}, "sites": [["Rb", "4e", 0, 0.1979, 0.25], ["Na", "4e", 0, 0.5968, 0.25], ["V", "8f", 0.2158, 0.0825, 0.793], ["O", "8f", 0.1251, 0.421, 0.1419], ["O", "8f", 0.1557, 0.0118, 0.0302], ["O", "8f", 0.1605, 0.2297, 0.7376]], "relaxed_in": "r²SCAN", "starting_structure": "a guess, made by putting other elements into another crystal's structure, and relaxing or resizing it with learned potentials"}, "values": {"filled_shells": {"Rb 4p": {"electrons_per_atom": 6.0, "centre_eV": -7.91, "lower_mark_eV": -8.0, "upper_mark_eV": -7.7}, "V 3d": {"electrons_per_atom": 3.0, "centre_eV": -2.7, "lower_mark_eV": -3.8, "upper_mark_eV": -1.4}, "O 2p": {"electrons_per_atom": 4.8, "centre_eV": -1.7, "lower_mark_eV": -3.5, "upper_mark_eV": -0.2}}, "shares_within_0.3_eV_of_the_valence_band_top_percent": {"O 2p": 97, "V 3d": 1, "the rest": 2}, "shares_within_0.3_eV_of_the_conduction_band_bottom_percent": {"V 3d": 72, "O 2p": 25, "the rest": 3}, "shares_of_the_highest_filled_state_percent": {"O 2p": 98, "the rest": 1}, "shares_of_the_lowest_empty_state_percent": {"V 3d": 74, "O 2p": 23, "the rest": 3}}, "ground_state": {"method": "r²SCAN", "program": "our DFT code", "energy_above_hull_meV_per_atom": 0, "magnetic_order": "none"}, "notes_on_the_results": {"notes": ["The highest energy at which Rb 4p holds most of the states is −7.81 eV, and the next band begins 3.90 eV above that."]}, "run_times": {"this_property": ["Our DFT code, r²SCAN single point with density of states (20 atoms, 80 k-points, 640-point k-mesh for the density of states): 58 s on 16 vCPUs (Intel Xeon)."]}}